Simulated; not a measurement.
{"series": "Selective deposition: HfCl₄ [hafnium tetrachloride] on a layer of CF₃COOH [trifluoroacetic acid] on each surface", "what_changes": "the surface", "about": "These values are gathered from the members' own records, and the series may have further members that aren't given here. A pair of members is compared in the methods that have both. The methods disagree on it if two put it in opposite orders, each by more than any stated margin, and it's otherwise too close to tell if one is within that margin. Signs are counted likewise. A percentage is null where the mean size is within the margin. Agreement between methods doesn't show that they're right.", "quantities": [{"quantity": "the whole precursor's adsorption energy on the full layer, in eV", "methods_and_checks": ["Plane-wave PAW DFT on slabs in the DFT code. Learned potentials proposed the structures, r²SCAN+rVV10 converged them, and any other method is a single point on those. Energies have no zero-point terms. Each member has the fastest of its searched reactions, by transition-state theory at 250 °C and 10 Pa, so the sort can change along the series. A product can fall back until its by-product leaves, or until a further step uses it up, which is assumed to take a second. An H atom that splits off an arriving molecule on a metal is assumed not to return. The layer is one packing in a small periodic cell, on an ideal slab, and a missing molecule repeats in every cell. A real layer has a range of gaps, and boundaries and dirt, and can spread aside to make room. A co-reactant can also change it, as by hydrolysing a silane's remaining ligands. So these numbers don't say whether a real film grows. No barrier in a layer has been checked against a measurement. Forty cases on layers were searched again, from another seed and with twice the effort. In r²SCAN+rVV10, 76 bound states moved by 0.06 eV on average (5% of the binding), and three were lower by 0.2 to 0.9 eV. 126 reactions' tops moved by 0.15 eV (13% of their mean distance from the gas's level): 12 were lower by 0.2 to 1.3 eV, and 14 higher by 0.2 to 1.0. So the fastest rate at 250 °C moved over a hundredfold on 17 of 75 faces. Both searches share their potentials and their rules for sites, and can miss the same path. These are calculated steps on ideal slabs, and no forecast of whether or where a film grows, even where the methods agree. A rule that we built on such steps called 22 of 50 published cases of selective deposition rightly (44%), where always saying “no selectivity” gets 25."], "members": [{"member": "amorphous HfO₂ with 6.7 OH per nm²", "r²SCAN+rVV10": -0.53, "rev-vdW-DF2": -0.38, "optB88-vdW": -0.65, "HSE06-D3(BJ)": -0.52, "ωB97M-V": -0.56}, {"member": "amorphous SiO₂ with 4.1 OH per nm²", "r²SCAN+rVV10": -0.77, "rev-vdW-DF2": -0.53, "optB88-vdW": -0.77, "HSE06-D3(BJ)": -0.65, "ωB97M-V": -0.79}, {"member": "amorphous Si₃N₄ with 4.3 NH₂ and 4.3 NH per nm²", "r²SCAN+rVV10": -1.09, "rev-vdW-DF2": -0.67, "optB88-vdW": -1.0, "HSE06-D3(BJ)": -1.03, "ωB97M-V": -1.23}, {"member": "bare Cu(111)", "r²SCAN+rVV10": -0.39, "rev-vdW-DF2": -0.29, "optB88-vdW": -0.49}, {"member": "bare Ru(0001)", "r²SCAN+rVV10": -0.35, "rev-vdW-DF2": -0.27, "optB88-vdW": -0.45}, {"member": "bare W(110)", "r²SCAN+rVV10": -1.26, "rev-vdW-DF2": -0.92, "optB88-vdW": -1.15}], "agreement": {"margin": 0.1, "all methods": {"on_each_member's_sign": {"agree": 6, "disagree": 0}, "on_each_pair's_order": {"agree": 13, "disagree": 0, "too_close_to_tell": 2}}, "rev-vdW-DF2 against r²SCAN+rVV10": {"on_each_member's_sign": {"agree": 6, "disagree": 0}, "on_each_pair's_order": {"agree": 13, "disagree": 0, "too_close_to_tell": 2}, "mean_difference": 0.222, "mean_absolute_difference_as_percent_of_the_mean_size": 30.3, "mean_absolute_difference_in_changes_between_members_as_percent_of_their_mean_size": 36.4}, "optB88-vdW against r²SCAN+rVV10": {"on_each_member's_sign": {"agree": 6, "disagree": 0}, "on_each_pair's_order": {"agree": 14, "disagree": 0, "too_close_to_tell": 1}, "mean_difference": -0.02, "mean_absolute_difference_as_percent_of_the_mean_size": 11.8, "mean_absolute_difference_in_changes_between_members_as_percent_of_their_mean_size": 26.4}, "HSE06-D3(BJ) against r²SCAN+rVV10": {"on_each_member's_sign": {"agree": 3, "disagree": 0}, "on_each_pair's_order": {"agree": 3, "disagree": 0}, "mean_difference": 0.0633, "mean_absolute_difference_as_percent_of_the_mean_size": 7.9, "mean_absolute_difference_in_changes_between_members_as_percent_of_their_mean_size": 19.6}, "ωB97M-V against r²SCAN+rVV10": {"on_each_member's_sign": {"agree": 3, "disagree": 0}, "on_each_pair's_order": {"agree": 3, "disagree": 0}, "mean_difference": -0.0633, "mean_absolute_difference_as_percent_of_the_mean_size": 7.9, "mean_absolute_difference_in_changes_between_members_as_percent_of_their_mean_size": 21.4}}}, {"quantity": "the energy of the fastest reaction's top on the full layer, from the reactants, in eV"}, {"quantity": "the whole precursor's adsorption energy on the layer with one molecule missing, in eV", "methods_and_checks": ["Plane-wave PAW DFT on slabs in the DFT code. Learned potentials proposed the structures, r²SCAN+rVV10 converged them, and any other method is a single point on those. Energies have no zero-point terms. Each member has the fastest of its searched reactions, by transition-state theory at 250 °C and 10 Pa, so the sort can change along the series. A product can fall back until its by-product leaves, or until a further step uses it up, which is assumed to take a second. An H atom that splits off an arriving molecule on a metal is assumed not to return. The layer is one packing in a small periodic cell, on an ideal slab, and a missing molecule repeats in every cell. A real layer has a range of gaps, and boundaries and dirt, and can spread aside to make room. A co-reactant can also change it, as by hydrolysing a silane's remaining ligands. So these numbers don't say whether a real film grows. No barrier in a layer has been checked against a measurement. Forty cases on layers were searched again, from another seed and with twice the effort. In r²SCAN+rVV10, 76 bound states moved by 0.06 eV on average (5% of the binding), and three were lower by 0.2 to 0.9 eV. 126 reactions' tops moved by 0.15 eV (13% of their mean distance from the gas's level): 12 were lower by 0.2 to 1.3 eV, and 14 higher by 0.2 to 1.0. So the fastest rate at 250 °C moved over a hundredfold on 17 of 75 faces. Both searches share their potentials and their rules for sites, and can miss the same path. These are calculated steps on ideal slabs, and no forecast of whether or where a film grows, even where the methods agree. A rule that we built on such steps called 22 of 50 published cases of selective deposition rightly (44%), where always saying “no selectivity” gets 25."], "members": [{"member": "amorphous HfO₂ with 6.7 OH per nm²", "r²SCAN+rVV10": -0.81, "rev-vdW-DF2": -0.53, "optB88-vdW": -0.82, "HSE06-D3(BJ)": -0.79, "ωB97M-V": -0.88}, {"member": "amorphous SiO₂ with 4.1 OH per nm²", "r²SCAN+rVV10": -0.96, "rev-vdW-DF2": -0.62, "optB88-vdW": -0.9, "HSE06-D3(BJ)": -0.91, "ωB97M-V": -1.05}, {"member": "amorphous Si₃N₄ with 4.3 NH₂ and 4.3 NH per nm²", "r²SCAN+rVV10": -1.03, "rev-vdW-DF2": -0.78, "optB88-vdW": -1.04, "HSE06-D3(BJ)": -1.05, "ωB97M-V": -1.17}, {"member": "bare Cu(111)", "note": "It binds more strongly beyond a barrier to its entry.", "r²SCAN+rVV10": -0.7, "rev-vdW-DF2": -0.48, "optB88-vdW": -0.8}, {"member": "bare Ru(0001)", "r²SCAN+rVV10": -0.34, "rev-vdW-DF2": -0.26, "optB88-vdW": -0.43}, {"member": "bare W(110)", "r²SCAN+rVV10": -1.57, "rev-vdW-DF2": -1.14, "optB88-vdW": -1.23}], "agreement": {"margin": 0.1, "all methods": {"on_each_member's_sign": {"agree": 6, "disagree": 0}, "on_each_pair's_order": {"agree": 11, "disagree": 0, "too_close_to_tell": 4}}, "rev-vdW-DF2 against r²SCAN+rVV10": {"on_each_member's_sign": {"agree": 6, "disagree": 0}, "on_each_pair's_order": {"agree": 12, "disagree": 0, "too_close_to_tell": 3}, "mean_difference": 0.267, "mean_absolute_difference_as_percent_of_the_mean_size": 29.6, "mean_absolute_difference_in_changes_between_members_as_percent_of_their_mean_size": 29.4}, "optB88-vdW against r²SCAN+rVV10": {"on_each_member's_sign": {"agree": 6, "disagree": 0}, "on_each_pair's_order": {"agree": 11, "disagree": 0, "too_close_to_tell": 4}, "mean_difference": 0.0317, "mean_absolute_difference_as_percent_of_the_mean_size": 11.3, "mean_absolute_difference_in_changes_between_members_as_percent_of_their_mean_size": 36.4}, "HSE06-D3(BJ) against r²SCAN+rVV10": {"on_each_member's_sign": {"agree": 3, "disagree": 0}, "on_each_pair's_order": {"agree": 2, "disagree": 0, "too_close_to_tell": 1}, "mean_difference": 0.0167, "mean_absolute_difference_as_percent_of_the_mean_size": 3.2, "mean_absolute_difference_in_changes_between_members_as_percent_of_their_mean_size": 31.8}, "ωB97M-V against r²SCAN+rVV10": {"on_each_member's_sign": {"agree": 3, "disagree": 0}, "on_each_pair's_order": {"agree": 2, "disagree": 0, "too_close_to_tell": 1}, "mean_difference": -0.1, "mean_absolute_difference_as_percent_of_the_mean_size": 10.7, "mean_absolute_difference_in_changes_between_members_as_percent_of_their_mean_size": 31.8}}}, {"quantity": "the energy of the fastest reaction's top on the layer with one molecule missing, from the reactants, in eV"}]}